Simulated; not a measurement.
{"formula": "CaY3Pt4", "space_group": "Pm", "property": "plasma frequency and Fermi velocity", "method": {"name": "r²SCAN", "program": "The DFT code and BoltzTraP2 26.3.1", "known_error": "In our tests on 28 metals, its plasma frequencies missed the measured ones by 13% in the median and were mostly too high, most of all in the magnets Fe and FeSn, at 1.7 and 2.6 times the measured."}, "notes": ["BoltzTraP2 interpolated the bands from 320 irreducible k-points. The sums over the Fermi surface are at 300 K, without spin–orbit coupling. The plasma frequency is Drude's, unscreened. All electrons are taken to have one mean free path λ, which isn't calculated. Correlations that make electrons heavier are left out."], "values": {"plasma_frequency_eV": 3.53, "rms_fermi_velocity_1e5_m_per_s": 4.57, "resistivity_times_mean_free_path_1e-16_ohm_m2": 19.3, "lowest_plasma_frequency_eV": 3.03, "highest_plasma_frequency_eV": 3.76, "resistivity_times_mean_free_path_along_best_axis_1e-16_ohm_m2": 17.2, "resistivity_times_mean_free_path_along_worst_axis_1e-16_ohm_m2": 25.3}, "structure": {"cell": {"a": 5.622, "b": 4.408, "c": 7.184, "beta": 90.67}, "sites": [["Ca", "1a", 0, 0, 0], ["Y", "1a", 0.2238, 0, 0.4989], ["Y", "1b", 0.4973, 0.5, 0.137], ["Y", "1b", 0.7238, 0.5, 0.639], ["Pt", "1a", 0.509, 0, 0.8585], ["Pt", "1a", 0.703, 0, 0.364], ["Pt", "1b", 0.0122, 0.5, 0.2879], ["Pt", "1b", 0.2156, 0.5, 0.7652]], "relaxed_in": "r²SCAN", "starting_structure": "a guess, made by putting other elements into another crystal's structure, and relaxing or resizing it with learned potentials"}, "ground_state": {"method": "r²SCAN", "program": "dft", "energy_above_hull_meV_per_atom": 6, "magnetic_order": "none"}, "notes_on_the_results": {"notes": ["The plasma frequency is 3.03 eV at 3° from the normal to the bc plane and 3.76 across that direction, with a root mean square of 3.53. On their own k-mesh, these sums have 0.51 states per eV and atom at the Fermi level.", "The resistivity times λ is 17.2 × 10⁻¹⁶ Ω m² along b, 17.3 at 3° from c and 25.3 at 3° from the normal to the bc plane, with a harmonic mean of 19.3."]}, "run_times": {"this_property": ["r²SCAN single point with band energies, 3 runs (8 atoms, 240 k-points): from 13 s (bands at 117 k-points) to 24 s (bands at 320 k-points) on 16 vCPUs (AMD EPYC), summing to 53 s.", "BoltzTraP2, band interpolation and Boltzmann transport, 2 runs (8 atoms, 4 bands): 3 s (117 irreducible k-points) and 4 s (320 irreducible k-points) on 4 vCPUs (AMD EPYC).", "Together these used 15 vCPU-minutes."]}}